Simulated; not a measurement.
{"formula": "Lu2ZnO4", "space_group": "C2/m", "property": "band gap", "method": {"name": "HSE06, without phonons or spin–orbit coupling, but for the values that name the coupling", "program": "dft"}, "caution": "The crystal's structure or ground state is in some doubt; see the notes after the results.", "structure": {"cell": {"a": 13.191, "b": 3.449, "c": 9.628, "beta": 121.97}, "sites": [["Lu", "4i", 0.1124, 0, 0.4523], ["Lu", "4i", 0.3426, 0, 0.1866], ["Zn", "4i", 0.3508, 0, 0.7909], ["O", "4i", 0.0823, 0, 0.654], ["O", "4i", 0.2536, 0, 0.3692], ["O", "4i", 0.3001, 0, 0.9357], ["O", "4i", 0.4573, 0, 0.721]], "relaxed_in": "r²SCAN", "starting_structure": "a guess, made by putting other elements into a structure that a learned potential had relaxed, and scaling its cell"}, "values": {"band_gap_eV": 4.4, "gap_type": "direct", "valence_top_at": "Γ", "conduction_bottom_at": "Γ", "least_direct_gap_eV": 4.4, "band_gap_with_spin_orbit_eV": 4.35}, "ground_state": {"method": "r²SCAN", "program": "dft", "energy_above_hull_meV_per_atom": 79, "band_gap_eV": 3.23, "magnetic_order": "none"}, "notes_on_the_results": {"notes": ["The gap with spin–orbit coupling is HSE06's, less the 0.05 eV that the coupling takes from the gap in r²SCAN on this structure.", "The remaining notes are on the crystal's structure and ground state.", "The crystal's relaxation moved far from the starting structure."], "on_the_method": {"known_error": "In our tests on crystals other than halides to which it gave 4 to 6 eV, HSE06 missed 14 measured band gaps by 0.4 eV on average, nearly always too narrow, and 28 edges of absorption by as much, either way."}}, "run_times": {"this_property": ["HSE06 single point with band energies (14 atoms, 36 k-points, bands at 3 k-points): 25 s on 16 vCPUs (AMD EPYC).", "r²SCAN+SOC single point with band energies (14 atoms, 54 k-points, with a search for the band edges over many further k-points): 19 s on 16 vCPUs (AMD EPYC).", "Together these used 12 vCPU-minutes.", "Of these, the runs added for a study of the band edges with spin–orbit coupling (methods run: r²SCAN+SOC) used 5.1 vCPU-minutes.", "A calculation may also rest on runs that weren't added for it."]}}